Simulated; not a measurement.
{"formula": "Ba3LaInO6", "space_group": "R-3c", "property": "surface energy and band edges", "of": {"face": "(0 2 -2 1)", "terminations": ["O (out of BaLaO2), with O at 0.37 Å and Ba at 0.93 Å beneath it as cut", "O, with BaLaO (out of BaLaO2) at 0.75 Å and O at 1.15 Å beneath it as cut"]}, "method": {"name": "r²SCAN on a slab", "program": "dft"}, "notes": ["The cut isn't flat, but goes round some atoms.", "The cut breaks 21.8 Ba–O (2.69 to 2.97 Å), 2.2 La–O (2.44 Å) and 1.1 In–O (2.22 Å) bonds per nm², for the two new faces together.", "The slab's two sides differ, so its energy and stress are their means, and any pair of numbers is in the order of the terminations.", "The slab is bare and stoichiometric. A learned potential (PET-OMat) chose its cut.", "The remaining notes are on the crystal's structure and ground state.", "The gap in r²SCAN is typically 20 to 30% too narrow, by our tests."], "caution": "Some of these results are doubtful; see the notes after them.", "structure": {"cell": {"a": 10.523, "c": 12.231}, "sites": [["Ba", "18e", 0.3638, 0, 0.25], ["La", "6a", 0, 0, 0.25], ["In", "6b", 0, 0, 0], ["O", "36f", 0.0207, 0.1761, 0.3883]], "relaxed_in": "r²SCAN", "starting_structure": "a guess, made by putting other elements into another crystal's structure, and relaxing or resizing it with learned potentials", "slab": {"atoms": 110, "thickness_A": 21.3, "surface_cell": {"a": 10.17, "b": 10.17, "gamma": 117.7}}}, "values": {"mean_surface_energy_J_per_m2": null, "ionisation_energy_eV": null, "electron_affinity_eV": null}, "ground_state": {"method": "r²SCAN", "program": "dft", "energy_above_hull_meV_per_atom": 0, "magnetic_order": "none"}, "notes_on_the_results": {"notes": ["As cut, the slab has an electric field inside, from a polar cut or from charge that passes between its sides, and it wasn't relaxed. Another termination of this face needn't have one. Such a field tilts a slab's levels, and makes its energy depend on its thickness. So its figures are unreliable, and none is given as a value."], "on_the_method": {"known_error": "None applies, since it gives no value."}}, "run_times": {"this_property": ["The learned potential PET-OMat, first guess at the structure, which DFT may not use (22 atoms): 9 s on 4 vCPUs (AMD EPYC).", "The learned potential PET-OMat, screening and relaxations of candidate slabs, 4 runs (at most 128 atoms): from 51 s (1 face) to 4.9 min (12 faces) on 16 vCPUs, summing to 8.8 min.", "r²SCAN relaxation in a fixed cell, 6 runs (cell with vacuum): from 20 s (44 atoms, 6 k-points, 4 steps) to 2.8 min (132 atoms, 4 k-points, 7 steps) on 16 vCPUs, summing to 8.9 min.", "r²SCAN single point, 19 runs: from 18 s (44 atoms, 16 k-points) to 14 min (110 atoms, 36 k-points, cell with vacuum) on 16 vCPUs, summing to 57 min.", "r²SCAN single point, 5 runs: from 15 s (22 atoms, 24 k-points) to 40 s (44 atoms, 4 k-points, cell with vacuum) on 4 vCPUs (Intel Xeon), summing to 2.0 min.", "r²SCAN single point with band energies, 3 runs (cell with vacuum): from 56 s (66 atoms, 6 k-points, bands at 17 k-points) to 5.3 min (132 atoms, 4 k-points, bands at 12 k-points) on 16 vCPUs (Intel Xeon), summing to 10 min.", "r²SCAN single point with band energies (22 atoms, 3×3×3 k-mesh, bands at 1 k-point): 15 s on 4 vCPUs (Intel Xeon).", "HSE06 single point with band energies (22 atoms, 3×3×3 k-mesh, bands at 1 k-point): 40 s on 16 vCPUs (Intel Xeon).", "HSE06 single point, 3 runs (cell with vacuum): from 72 s (44 atoms, 4 k-points) to 5.3 min (88 atoms, 4 k-points) on 16 vCPUs (Intel Xeon), summing to 9.8 min.", "Together these used 26 vCPU-hours.", "These runs were for 7 cuts of its faces together."]}}